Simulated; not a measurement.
{"film": "amorphous In–Ga–Zn oxide (In:Ga:Zn = 1:4:1)", "defect": "an oxygen vacancy", "series": "Oxygen vacancies in amorphous In–Ga–Zn oxide (In:Ga:Zn = 1:4:1), from site to site", "method": "Plane-wave PAW DFT in our DFT code, at the one k-point (¼, ¼, ¼) and at the film's own fixed lattice. r²SCAN found the structures, with the middle of a smooth cutoff at 330 eV in the searches and then at 540 eV. HSE06, DD-PBE0 and HISS are single points at those structures, at 510 eV. DD-PBE0 has 1/ε∞ = 0.294 of exact exchange, by the film's calculated ε∞, and HISS is a double range-separated hybrid. An even number of electrons was relaxed without spin, and then tested for a lower magnetic state in r²SCAN, but in the hybrids only at saddles with a narrow gap. \"HSE06, relaxed\" is no single point, but has each structure converged again in HSE06. At each charge DFT relaxed starting structures about the site, and for a full shell that stayed there a learned potential proposed more. The lowest form at the site was taken, which needn't be the lowest in the cell. Where hops were searched, it then settled, step by step, into any lower minimum that it reaches with its electrons kept, either over less than 0.2 eV or, if that minimum is no hop away, by a way no higher than its lowest hop. Values are for the settled form unless they say otherwise. A vacancy lies at that O site of the perfect film which is left over when all O are matched to those by the least movement, so it can move while trapped electrons stay on some of the same metals. An ionised one often settles at another site, and its main level then includes that move. Annealing, which wasn't done, would let an ionised one find lower sites and the glass close up further about it, and so raise its levels. A hop moves an O or H by over 1.5 Å to another site, or changes what an H is bonded to. It keeps any trapped electrons at every minimum and saddle on its way, and in r²SCAN has a barrier back of at least 0.15 eV. Its barrier is r²SCAN's highest saddle over the start, with no zero-point energy or correction for images. Where it has several, those within 0.1 eV of that one were tested too, and some lower ones, as where its prefactor is large. Its rate adds the waiting time over any of them that lengthens the wait by a quarter or more in some method. An untested one may still be the slowest. A rate is along that one way, and counts no time in any minimum but the start. A hop's end may fall further. A single hop may be undone, so these aren't the activation energies of diffusion. Climbing-image nudged elastic bands (NEBs) ran towards the likeliest neighbouring minima. A saddle was sought at each hump, and any that converged was relaxed down both sides, until saddles, or NEBs with no hump, joined the two ends, or a few rounds had run. The lowest hops found are given, with each sort of end in turn. Rates are from harmonic transition-state theory with quantum modes and no thermal expansion, times Skodje and Truhlar's tunnelling factor for a parabolic barrier. A prefactor is one saddle's rate divided by exp(−barrier/kT), so it includes the zero-point energy, which the barrier leaves out. Every method's rate has r²SCAN's prefactor, in which any other mode within 15 cm⁻¹ of zero counts as 15. The modes are the whole cell's, at the lower cutoff. Structures and charges are r²SCAN's. In, Ga and Zn count as bonded to O within 2.65, 2.35 and 2.5 Å, and to H within 2.45, 2.2 and 2.25. A bond to O is broken or made if it passes that by 0.15 Å on both sides. Coordinates are in Å from the O, the vacant site, the H or the middle of two H.", "film's_making": "The film is modelled by 8 cubic, periodic and stoichiometric cells of 174 atoms, with no surface and no hydrogen of their own. A learned potential cooled each from a melt, at 10 K/ps from 1,900 to 700 K, at no pressure. r²SCAN relaxed the cells to zero pressure, though a cube keeps a shear stress of about 1 GPa, and aged them: it put a vacancy (neutral, and +2) or a proton at each O, or a hydride beside each metal atom, relaxed, undid that and relaxed again, and kept any form that was over 0.04 eV lower with no O–O or metal–metal bond. A wider search can still find lower ones. A sputtered or ALD film isn't made so, and its structure may differ.", "known_errors": "At 34 sites r²SCAN's search was repeated with twice the effort and another seed. Of their 50 lowest barriers, 37 stayed within 0.05 eV. The rest moved by a median of 24%, and three several-fold, mostly as the defect began in another form. At the full cutoff and with opposite finite differences, 12 hops' r²SCAN prefactors moved by 0.08 of a decade (root mean square; 20%), but the harmonic approximation itself wasn't tested. Converged again in cells eight times as large, in r²SCAN at the lower cutoff, 61 barriers moved by 0.10 eV (root mean square; 12% of their mean), and most where the defect rearranges the film widely. Nine more had saddles whose filled level lay over r²SCAN's conduction edge or within 0.3 eV of it, and at least four of those ionised. Even with their electrons kept at the defect, the nine fell by 25% on average (17% in HSE06 at those structures), and two by over 75%. At the same structures, 31 r²SCAN barriers differed in VASP by 0.05 eV (root mean square; 6%). Against the RPA at the same structures, 36 barriers of defects with H were on average 12% lower in r²SCAN, and 7 to 8% in HSE06 and DD-PBE0, while HISS's scattered by 12%. For 24 of bare vacancies, the root mean square difference was 5% in HSE06 and DD-PBE0, 10% in r²SCAN and 14% in HISS. ", "lab_check": "We found no measured barrier or rate that is known to be this defect's, so these values are unchecked. Models of films' anneals and transistors' drift that were built on like calculations have missed their tests against measurements.", "cell": {"atoms": "In12 Ga48 Zn12 O102", "side_Å": 12.8, "film's_density_g/cm³": 5.53}, "site": "cell 8, site 169 (InGa2Zn), an O that was chosen at random, apart from its cell's others", "charges": [{"charge": "+2", "start": {"vacant_O_site_in_the_perfect_film": {"its_metals_(and_how_many_O_each_has)": "Ga at 1.88 Å (5 O), Ga at 1.93 Å (4 O), Zn at 2.11 Å (4 O), In at 2.27 Å (6 O)", "Bader_charge_e": -1.32, "electron's_potential_energy_over_the_mean_at_O_eV": -0.32}}, "search": "13 relaxations at neighbouring places, 28 NEBs and 29 saddles", "hops": [{"hop": "the vacancy moves", "saddles_on_the_way": 3, "film's_change": {"furthest_move": "O by 2.55 Å", "move_over_0.5_Å": "7 O, 5 Ga and 1 Zn", "bonds_broken": "2 In–O, 4 Ga–O and 1 Zn–O", "bonds_made": "2 In–O, 4 Ga–O and 1 Zn–O"}, "saddle": {"its_unstable_mode_moves_most": "O", "moving_O's_metals": "Ga at 1.79 Å (4 O), In at 2.01 Å (5 O), In at 2.58 Å (6 O)", "atoms_within_3.5_Å_of_the_moving_O_xyz": "O 0.00 0.00 0.00; Ga 0.49 -0.18 -1.71; In 1.22 -0.99 1.26; In -1.72 0.52 1.85; O 0.25 0.49 2.64; O -1.24 -0.61 -2.47; Ga -2.28 -1.26 -1.15; O 1.10 -1.92 -1.89; O -2.93 -0.06 0.07; O 0.21 2.30 -1.99; O 1.34 2.69 0.96; O -1.47 -2.76 -0.45; O -1.77 2.52 0.86; In -0.19 3.46 -0.30; O 0.49 -2.75 2.09", "imaginary_wavenumber_cm⁻¹": 93}, "end": {"metals_about_the_emptied_site": "In2Ga2"}, "end_over_the_start_eV": {"r²SCAN": -0.48, "HSE06": -0.52, "DD-PBE0": -0.51, "HISS": -0.45, "HSE06, relaxed": -0.52}, "barrier_eV": {"r²SCAN": 0.41, "HSE06": 0.38, "DD-PBE0": 0.37, "HISS": 0.4, "HSE06, relaxed": 0.38}, "barrier's_range_across_methods": {"eV": 0.04, "percent_of_their_mean": 9}, "zero-point_change_eV": 0.01, "rates": {"100 °C": {"prefactor_THz": 1.5, "log10_of_the_rate_per_second": {"r²SCAN": 6.7, "HSE06": 7.1, "DD-PBE0": 7.2, "HISS": 6.8, "HSE06, relaxed": 7.0}, "range_in_decades": 0.5}, "250 °C": {"prefactor_THz": 1.6, "log10_of_the_rate_per_second": {"r²SCAN": 8.3, "HSE06": 8.6, "DD-PBE0": 8.6, "HISS": 8.4, "HSE06, relaxed": 8.5}, "range_in_decades": 0.3}, "400 °C": {"prefactor_THz": 1.7, "log10_of_the_rate_per_second": {"r²SCAN": 9.2, "HSE06": 9.4, "DD-PBE0": 9.5, "HISS": 9.3, "HSE06, relaxed": 9.4}, "range_in_decades": 0.3}}}, {"hop": "the vacancy moves", "saddles_on_the_way": 2, "film's_change": {"furthest_move": "O by 3.11 Å", "move_over_0.5_Å": "6 O, 4 Ga and 1 Zn", "bonds_broken": "1 In–O, 5 Ga–O and 1 Zn–O", "bonds_made": "1 In–O, 5 Ga–O and 1 Zn–O"}, "saddle": {"its_unstable_mode_moves_most": "O", "moving_O's_metals": "Ga at 1.84 Å (5 O), In at 2.17 Å (6 O), In at 2.34 Å (6 O)", "atoms_within_3.5_Å_of_the_moving_O_xyz": "O 0.00 0.00 0.00; Ga -0.86 1.60 -0.26; In 1.32 -1.72 -0.07; In -0.21 0.32 2.31; Ga -1.33 -1.07 -1.84; O -1.89 1.22 1.33; O -2.36 0.58 -1.25; O 1.47 -1.26 1.95; O 0.17 -2.25 -1.83; O -0.31 1.95 -2.23; O 2.89 -0.38 -0.68; O -2.79 -1.41 0.80; O 0.00 -3.27 1.05; Ga -3.41 0.27 0.30", "imaginary_wavenumber_cm⁻¹": 166}, "end": {"metals_about_the_emptied_site": "InGa2"}, "end_over_the_start_eV": {"r²SCAN": -0.69, "HSE06": -0.72, "DD-PBE0": -0.7, "HISS": -0.66, "HSE06, relaxed": -0.71}, "barrier_eV": {"r²SCAN": 0.52, "HSE06": 0.57, "DD-PBE0": 0.6, "HISS": 0.72, "HSE06, relaxed": 0.58}, "barrier's_range_across_methods": {"eV": 0.2, "percent_of_their_mean": 34}, "zero-point_change_eV": -0.04, "rates": {"100 °C": {"prefactor_THz": 2.3, "log10_of_the_rate_per_second": {"r²SCAN": 5.3, "HSE06": 4.6, "DD-PBE0": 4.2, "HISS": 2.6, "HSE06, relaxed": 4.5}, "range_in_decades": 2.7}, "250 °C": {"prefactor_THz": 1.9, "log10_of_the_rate_per_second": {"r²SCAN": 7.2, "HSE06": 6.8, "DD-PBE0": 6.5, "HISS": 5.3, "HSE06, relaxed": 6.7}, "range_in_decades": 1.9}, "400 °C": {"prefactor_THz": 1.7, "log10_of_the_rate_per_second": {"r²SCAN": 8.3, "HSE06": 7.9, "DD-PBE0": 7.7, "HISS": 6.8, "HSE06, relaxed": 7.9}, "range_in_decades": 1.5}}}, {"hop": "the vacancy moves", "saddles_on_the_way": 3, "film's_change": {"furthest_move": "O by 2.73 Å", "move_over_0.5_Å": "5 O, 5 Ga, 1 In and 1 Zn", "bonds_broken": "1 In–O, 6 Ga–O and 2 Zn–O", "bonds_made": "3 In–O, 5 Ga–O and 2 Zn–O"}, "saddle": {"its_unstable_mode_moves_most": "O", "moving_O's_metals": "Ga at 1.83 Å (4 O), Ga at 1.99 Å (5 O), Ga at 2.09 Å (5 O)", "atoms_within_3.5_Å_of_the_moving_O_xyz": "O 0.00 0.00 0.00; Ga -0.53 -1.70 -0.43; Ga 1.26 1.18 0.98; Ga 0.48 0.51 -1.97; O 1.84 1.25 -0.89; O -0.56 -1.05 -2.22; O -0.16 1.30 2.29; O -1.72 -2.01 1.01; In -1.77 2.05 1.21; O 2.61 0.50 2.06; O -0.26 2.07 -2.65", "imaginary_wavenumber_cm⁻¹": 61}, "end": {"metals_about_the_emptied_site": "InGa2"}, "end_over_the_start_eV": {"r²SCAN": -1.52, "HSE06": -1.58, "DD-PBE0": -1.64, "HISS": -1.8, "HSE06, relaxed": -1.57}, "barrier_eV": {"r²SCAN": 0.62, "HSE06": 0.57, "DD-PBE0": 0.55, "HISS": 0.53, "HSE06, relaxed": 0.57}, "barrier's_range_across_methods": {"eV": 0.09, "percent_of_their_mean": 17}, "zero-point_change_eV": 0.03, "rates": {"100 °C": {"prefactor_THz": 1.4, "log10_of_the_rate_per_second": {"r²SCAN": 3.8, "HSE06": 4.5, "DD-PBE0": 4.7, "HISS": 5.0, "HSE06, relaxed": 4.5}, "range_in_decades": 1.3}, "250 °C": {"prefactor_THz": 1.6, "log10_of_the_rate_per_second": {"r²SCAN": 6.2, "HSE06": 6.8, "DD-PBE0": 6.9, "HISS": 7.1, "HSE06, relaxed": 6.7}, "range_in_decades": 0.9}, "400 °C": {"prefactor_THz": 1.8, "log10_of_the_rate_per_second": {"r²SCAN": 7.6, "HSE06": 8.0, "DD-PBE0": 8.1, "HISS": 8.3, "HSE06, relaxed": 8.0}, "range_in_decades": 0.7}}}]}, {"charge": "0", "start": {"vacant_O_site_in_the_perfect_film": {"its_metals_(and_how_many_O_each_has)": "Ga at 1.88 Å (5 O), Ga at 1.93 Å (4 O), Zn at 2.11 Å (4 O), In at 2.27 Å (6 O)", "Bader_charge_e": -1.32, "electron's_potential_energy_over_the_mean_at_O_eV": -0.32}, "trapped_electrons": {"of_the_highest_filled_level": "Ga with 3 O has 27% (and gains 0.88 e), Zn with 3 O has 16% (and gains 0.28 e)", "closest_of_those_metals": "Ga–Zn at 2.54 Å, against 3.51 in the perfect film"}}, "search": "14 relaxations at neighbouring places, 21 NEBs and 20 saddles", "ionising": "It can give electrons to the conduction band. In r²SCAN the lowest such way found has its top 1.00 eV over the start. That is only an upper bound, and has no rate, since the band lies well over its true edge at this k-point. That way is lower than any hop that was found at this charge, so in r²SCAN it would probably ionise first.", "hops": [{"hop": "the vacancy moves", "saddles_on_the_way": 1, "film's_change": {"furthest_move": "O by 2.39 Å", "move_over_0.5_Å": "2 O, 1 Zn and 3 Ga", "bonds_broken": "3 Ga–O", "bonds_made": "3 Ga–O and 1 Zn–O"}, "saddle": {"its_unstable_mode_moves_most": "O", "moving_O's_metals": "Ga at 1.87 Å (4 O), In at 2.06 Å (5 O), Ga at 2.31 Å (4 O)", "atoms_within_3.5_Å_of_the_moving_O_xyz": "O 0.00 0.00 0.00; Ga 1.01 -0.61 -1.45; In 0.32 -1.08 1.72; Ga -2.07 -1.02 -0.16; O 0.13 -2.21 -1.29; O -0.73 2.25 -1.64; O 0.32 0.31 -2.94; O 0.44 2.60 1.48; O -2.16 -0.99 -1.99; O -0.65 0.36 3.09; Ga -1.54 0.55 -2.76; In -1.10 3.28 0.19; O 1.84 -2.75 1.08", "imaginary_wavenumber_cm⁻¹": 219}, "end": {"trapped_electrons": {"of_the_highest_filled_level": "Ga with 3 O has 26% (and gains 0.76 e), In with 5 O has 14% (and gains 0.38 e)", "closest_of_those_metals": "Ga–In at 2.73 Å, against 3.65 in the perfect film"}, "metals_about_the_emptied_site": "In2Ga2"}, "end_over_the_start_eV": {"r²SCAN": -0.5, "HSE06": -0.45, "DD-PBE0": -0.41, "HISS": -0.35}, "barrier_eV": {"r²SCAN": 1.68, "HSE06": 1.99, "DD-PBE0": 2.27, "HISS": 2.75, "HSE06, relaxed": 1.98}, "barrier's_range_across_methods": {"eV": 1.08, "percent_of_their_mean": 50}, "zero-point_change_eV": -0.16, "rates": {"100 °C": {"prefactor_THz": 26000.0, "log10_of_the_rate_per_second": {"DD-PBE0": -14.3}}, "250 °C": {"prefactor_THz": 14000.0, "log10_of_the_rate_per_second": {"DD-PBE0": -5.7}}, "400 °C": {"prefactor_THz": 11000.0, "log10_of_the_rate_per_second": {"DD-PBE0": -1.0}}}, "notes": ["At the saddle, in r²SCAN, HSE06, HISS and relaxed HSE06, the highest filled level lies over the conduction edge or within 0.3 eV of it, so in a larger cell the band may take its electrons.", "At the end, relaxing in HSE06 led to another structure, with a move of 0.5 Å, so that has no value.", "Its prefactor is unusually large, as the modes are much softer at the saddle. The harmonic rate may be too high."]}], "notes": ["Its first way out only rearranged the O about it, while its electrons stayed on the same two metals. The search went on past such minima, and counted them as its own site."]}], "note_on_the_runs": "A run of rough relaxations has up to four, with the time of all and the steps of the longest.", "run_times": ["rough r²SCAN relaxations of a search, in our DFT code, 8 runs (173 atoms): 158 to 1,302 s each on 4 vCPUs (AMD EPYC, Intel Xeon).", "rough r²SCAN bands, with their saddles and descents, in our DFT code, 45 runs (173 atoms): 76 to 3,454 s each on 8 vCPUs (AMD EPYC, Intel Xeon).", "rough r²SCAN bands, with their saddles and descents, in our DFT code, 3 runs (173 atoms): 941 to 2,955 s each on 4 vCPUs (AMD EPYC, Intel Xeon).", "r²SCAN saddle search and single point, in our DFT code, 5 runs (173 atoms): 304 to 642 s each on 8 vCPUs (AMD EPYC, Intel Xeon).", "single points in HSE06, DD-PBE0, HISS, with the search for lower states, in our DFT code, 8 runs (173 atoms): 41 to 158 s each on one H100.", "HSE06 saddle search and single point, in our DFT code, 4 runs (173 atoms): 28 to 41 s each on one H100.", "r²SCAN relaxation and single point, in our DFT code, 4 runs (173 atoms): 171 to 266 s each on 8 vCPUs (AMD EPYC, Intel Xeon).", "HSE06 relaxation and single point, in our DFT code, 4 runs (173 atoms): 22 to 38 s each on one H100.", "the whole cell's rough r²SCAN force constants, by finite differences, in our DFT code, 6 runs (173 atoms): 180 to 235 s each on one H100.", "rough r²SCAN bands, with their saddles and descents, in our DFT code (173 atoms): 33 s on one H100."]}